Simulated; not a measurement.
{"formula": "HoIrF7", "space_group": "P2_1", "property": "effective masses", "method": {"name": "r²SCAN without spin–orbit coupling or phonons, as the bare bands' conductivity masses, averaged over each edge's carriers at 300 K", "program": "Our DFT code and BoltzTraP2 26.3.1"}, "notes": ["A carrier's mass is the harmonic mean over directions.", "The distance to the next band is the least at one k-point, among the states within 0.1 eV of the edge.", "A density-of-states mass is that of one band with both spins which would hold as many carriers.", "Spin–orbit coupling on its heavy atoms can change the masses markedly.", "Real 4f levels, which are left out, can lie within the gap, and then take the place of a band edge.", "The moments are held in their order, which a real crystal may have lost at 300 K. Another order, even of nearly the same energy, can halve or double a heavy mass.", "Values are capped at 50 mₑ. A heavier mass is only rough, and the interpolation's noise can make it far too light.", "Coordinates of k are in the reciprocal axes of the conventional cell.", "The remaining notes are on the crystal's structure and ground state.", "Ho is calculated as trivalent, with its 4f electrons held in the core, so their moment and levels are left out. Its PAW file is pslibrary's, regenerated with an added f projector that was set by agreement with VASP.", "The ground state's values with spin–orbit coupling are our DFT code's without it, plus the changes that VASP finds in r²SCAN, since our DFT code can't add it with our PAW files that hold 4f electrons in the core.", "The magnetic orders were compared without spin–orbit coupling, which is strong on Ir, and can change which is lowest.", "r²SCAN can choose the wrong magnetic order, or give one to a crystal that really has none."], "caution": "Some of these results are doubtful; see the notes after them.", "values": {"electron_mass_mₑ": 37, "electron_masses_by_direction_mₑ": {"along b": 23, "at 21° from a": 41, "at 6° from [101]": "over 50"}, "electron_density_of_states_mass_mₑ": 14, "effective_density_of_conduction_states_at_300_K_per_cm3": 1.4e+21, "conduction_bottom_at": "zone-boundary point k = (0.5, 0, 0)", "distance_to_the_next_conduction_band_of_its_spin_eV": 0.0, "distance_to_the_conduction_bottom_of_the_other_spin_eV": 2.44, "hole_mass_mₑ": 31, "hole_masses_by_direction_mₑ": {"along [101]": 21, "along b": 26, "at 19° from [10−1]": "over 50"}, "hole_density_of_states_mass_mₑ": 15, "effective_density_of_valence_states_at_300_K_per_cm3": 1.4e+21, "valence_top_at": "zone-boundary point k = (0.5, 0, 0)", "distance_to_the_next_valence_band_of_its_spin_eV": 0.0, "distance_to_the_valence_top_of_the_other_spin_eV": 0.25}, "structure": {"cell": {"a": 5.802, "b": 5.531, "c": 8.075, "beta": 103.28}, "sites": [["Ho", "2a", 0.1499, 0, 0.19], ["Ir", "2a", 0.3187, 0.9881, 0.7252], ["F", "2a", 0.0592, 0.2985, 0.0154], ["F", "2a", 0.1254, 0.2749, 0.7082], ["F", "2a", 0.0364, 0.778, 0.6876], ["F", "2a", 0.2849, 0.988, 0.4829], ["F", "2a", 0.3676, 0.9752, 0.968], ["F", "2a", 0.4933, 0.2003, 0.2649], ["F", "2a", 0.3894, 0.686, 0.2442]], "relaxed_in": "r²SCAN", "starting_structure": "a guess, made by putting other elements into another crystal's structure, and relaxing or resizing it with learned potentials"}, "ground_state": {"method": "r²SCAN", "program": "our DFT code", "energy_above_hull_meV_per_atom": 0, "magnetic_order_without_4f_moments": "ferromagnetic", "kind_of_order_is_decided_in_this_method": false}, "notes_on_the_results": {"notes": ["Electrons, whose edge lies at the zone-boundary point k = (0.5, 0, 0): 22.8 mₑ along b, 40.8 at 21° from a and 72 at 6° from [101], with a harmonic mean of 36.5. Their density-of-states mass, that of one band with both spins which would hold as many carriers as all their valleys do, is 14.4 mₑ. At the edge's own wavevector, the next band of its spin lies 0.11 eV higher. Among the states within 0.1 eV of the edge, that vertical distance falls to zero. The other spin's edge lies about 2.44 eV higher.", "Holes, whose edge lies at the zone-boundary point k = (0.5, 0, 0): 21.2 mₑ along [101], 26.2 along b and 85 at 19° from [10−1], with a harmonic mean of 30.9. Their density-of-states mass, that of one band with both spins which would hold as many carriers as all their valleys do, is 14.6 mₑ. At the edge's own wavevector, the next band of its spin lies 0.12 eV lower. Among the states within 0.1 eV of the edge, that vertical distance falls to zero. The other spin's edge lies about 0.25 eV lower.", "The gap of these bands, 0.57 eV, is well under HSE06's, 2.19, so their edges may be other states than the real ones, or have other shapes.", "The remaining notes are on the crystal's structure and ground state.", "The crystal's relaxation moved far from the starting structure.", "The magnetic order is undecided, since the lowest states are too close to rank with confidence.", "The gap depends on the order: in r²SCAN and on the same k-points, another state, with opposed spins and no net moment, has a gap that is 0.06 eV wider.", "Without a U, the gap in r²SCAN of a compound with moments on an open d shell can be several times too narrow.", "Spin–orbit coupling takes the ground state's largest spin moment from 0.51 to 0.30 μB, as VASP has it in r²SCAN."], "on_the_method": {"known_error": "We have no test on magnets or on bands as narrow as its electrons' and holes', whose masses depend strongly on the functional, and whose real carriers often hop as small polarons."}}, "run_times": {"this_property": ["Our DFT code, r²SCAN single point with band energies, 5 runs (18 atoms, 160 k-points, spin-polarised): from 33 s (bands at 66 k-points) to 2.6 min (bands at 320 k-points) on 16 vCPUs (Intel Xeon), summing to 7.1 min.", "BoltzTraP2, band interpolation and Boltzmann transport (18 atoms, 10 bands, 306 irreducible k-points): 5 s on 4 vCPUs (AMD EPYC).", "Together these used 1.9 vCPU-hours."]}}